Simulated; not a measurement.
{"property": "migration barrier, by several methods", "host": "GaAs", "host_structure": "zinc-blende", "defect": "interstitial N", "charge": -1, "unpaired_electrons": 0, "definition": "The highest point of the lowest path that was found on which the guest can travel without end in at least one direction, counted from the defect's lowest form (a form is a relaxed local minimum), at a fixed charge and spin. As for diffusion in equilibrium, the path needn't pass through that form, though a guest that starts there has to get out of it first. The guest may take a host atom's site while that atom stays beside it (within 3.3 Å for the lowest form, unless the path has a lower one, and about 4.7 Å on the way, or 0.3 Å more in the larger cell). It leaves out the energy to form the defect, and any trapping at others. That path is r²SCAN's, for travel in all three dimensions. A rough first look in r²SCAN tried the charges +3, +1, 0 and −1, and set aside +3, for which it had no lowest form that held its carriers. This one was taken as the lowest of the rest over part of the gap. It needn't be the stable one at a given Fermi level.", "in_every_method": "The structures are r²SCAN's, in fixed supercells on the host's r²SCAN lattice, and the other methods' values are at those. A method shares the doubts of those that it builds on. There is no zero-point, thermal or spin–orbit term, and the two functionals have no added dispersion term. The values are for supercells with no spin polarisation, and a state with opposite moments on two parts of the defect can be lower. A charged cell has a uniform background, and no correction, which would nearly cancel in a barrier.", "check_against_measurements": "The measured barriers were of guests and vacancies, mostly in silicon, all under 2.1 eV, and none of a halogen. RPA+ and CCSD(T) came no nearer than r²SCAN. The search can miss a lower form or path, which no later method would mend, and a measured barrier can include trapping or be along a harder direction.", "methods": [{"method": "r²SCAN", "program": "dft", "how": "Plane-wave PAW DFT, on the host's r²SCAN lattice, with the supercell fixed and all atoms free. Forms were relaxed from many starts and joined by climbing-image elastic bands, in r²SCAN at 420 eV, in 64 sites with 2×2×2 k-points. The search then went on from its low forms and hops in 216 sites with one mean-value k-point. In all it took 98 relaxations and 73 bands in r²SCAN. r²SCAN's barrier is from single points on the deciding structures, at 520 eV with 2×2×2 k-points. Those runs were made earlier, and aren't among the times below.", "known_error": "It missed 20 measured barriers in covalent semiconductors by 0.11 eV on average (at worst 0.75 too low).", "barrier_eV": 1.61}, {"method": "HSE06", "program": "dft", "how": "r²SCAN's value, plus the change from r²SCAN to HSE06 in self-consistent single points, in 64 sites at 520 eV with 2×2×2 k-points.", "known_error": "It missed 20 measured barriers in covalent semiconductors by 0.14 eV on average (at worst 0.76 too low).", "barrier_eV": 1.73}, {"method": "RPA+ on r²SCAN's orbitals", "program": "dft", "how": "r²SCAN's value, plus the change from r²SCAN to exact exchange with random-phase correlation and a local short-range correction, evaluated once on r²SCAN's orbitals. That is for the whole cell of 64 sites at 500 eV, without the cores' correlation, at the one k-point (½, ½, 0).", "known_error": "It missed 19 measured barriers in covalent semiconductors by 0.11 eV on average (at worst 0.78 too low). Another k-point moved its change by up to 0.24 eV in a test with a small gap, and by 0.03 or less in four others.", "barrier_eV": 1.63, "each_run_with_its_scf": ["31.0 minutes on 32 vCPUs, with 25 GiB", "33.9 minutes on 32 vCPUs, with 25 GiB"]}, {"method": "RPA+ on HSE06's orbitals", "program": "dft", "how": "HSE06's value, plus the change from HSE06 to exact exchange with random-phase correlation and a local short-range correction, evaluated once on HSE06's orbitals. That is for the whole cell of 64 sites at 500 eV, without the cores' correlation, at the one k-point (½, ½, 0).", "known_error": "It missed 20 measured barriers in covalent semiconductors by 0.11 eV on average (at worst 0.77 too low). Other k-points moved its change by up to 0.05 eV in five hops in Si and Ge.", "doubts": ["Some of these results are doubtful; see the notes after them."], "barrier_eV": 1.66, "each_run_with_its_scf": ["44.9 minutes on 32 vCPUs, with 32 GiB", "43.8 minutes on 32 vCPUs, with 32 GiB"], "notes_on_the_results": {"doubts": ["The program warned of gap_may_close, as given below."]}}, {"method": "CCSD(T) embedded in RPA+", "program": "dft", "how": "The value in RPA+ on HSE06's orbitals, plus the change when coupled cluster with singles, doubles and perturbative triples replaces it for 62 electrons on and around 1 N, 2 Ga and 2 As, in the same cell and at the same k-point. It keeps about 8 to 11 virtual natural orbitals for each occupied one, with an MP2 correction for more. The rest of the crystal stays in RPA+.", "known_error": "It missed 20 measured barriers in covalent semiconductors by 0.11 eV on average (at worst 0.73 too low). A larger region or more virtual orbitals moved it by up to 0.03 eV in five simple closed-shell hops.", "doubts": ["Some of these results are doubtful; see the notes after them."], "barrier_eV": 1.65, "each_run_with_its_scf_and_rpa": ["93.4 minutes on 32 vCPUs, with 41 GiB", "108.5 minutes on 32 vCPUs, with 41 GiB"], "notes_on_the_results": {"doubts": ["The region's orbitals weren't clearly set apart from the rest in both structures, so the two regions may not be alike.", "The program warned of gap_may_close, as given below."]}}], "warnings_in_those_runs": {"gap_may_close": "In an SCF for embedding: The band gap may be spurious or overestimated because this calculation uses exact exchange with too few k-points.", "correlation_precision": "With these settings, the correlated method runs partly below double precision."}, "structures": {"about": "r²SCAN's places in the smaller cell, in Å, of the atoms near the change, at the minimum and then at the saddle, where like atoms are paired by nearness. The saddle needn't lie beside the minimum, so the arrows needn't show a single hop, and an atom's periodic image may be nearer to the guest than the place that is shown. A star marks CCSD(T)'s region.", "unit_cell_ang": [[5.667, 0.0, 0.0], [0.0, 5.667, 0.0], [0.0, 0.0, 5.667]], "supercell_ang": [[0.0, -11.334, 0.0], [-11.334, 0.0, 0.0], [0.0, 0.0, -11.334]], "atoms": ["N* 0.00 0.00 0.00 → 0.28 -1.37 0.03", "Ga* 0.49 -1.26 -1.26 → 0.27 -1.37 -1.76", "As* -1.75 0.41 0.41 → -1.22 0.12 0.15", "Ga* 0.56 1.28 1.28 → 0.23 1.48 1.47", "As* 1.77 -2.85 0.05 → 1.77 -2.88 0.14", "Ga 3.16 -1.43 1.48 → 3.15 -1.44 1.47", "Ga -2.74 -1.46 1.47 → -2.59 -1.33 1.47", "Ga 0.29 -4.21 1.44 → 0.34 -4.25 1.47"]}, "run_times": ["r²SCAN single point, in the DFT code, 2 runs (65 atoms): 27 to 38 s each on 16 vCPUs (AMD EPYC).", "HSE06 single point, in the DFT code, 2 runs (65 atoms): 187 to 203 s each on 16 vCPUs (AMD EPYC).", "RPA+ single point on r²SCAN's orbitals, in the DFT code, 2 runs (65 atoms): 1,863 to 2,035 s each on 32 vCPUs (AMD EPYC).", "RPA+ single point on HSE06's orbitals, in the DFT code, 2 runs (65 atoms): 2,629 to 2,696 s each on 32 vCPUs (AMD EPYC).", "CCSD(T) within RPA+ single point on HSE06's orbitals, in the DFT code, 2 runs (65 atoms): 5,606 to 6,516 s each on 32 vCPUs (AMD EPYC)."]}